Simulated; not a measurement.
{"formula": "TlScP2Se7", "space_group": "C2", "property": "band gap", "method": {"name": "HSE06, without phonons or spin–orbit coupling, but for the values that name the coupling", "program": "dft", "known_error": "In our tests on 150 semiconductors to which it gave 1 to 4 eV, HSE06 missed the measured gap by 0.3 eV on average, and was up to about 1 eV too narrow in ionic ones."}, "notes": ["The change that spin–orbit coupling makes to the gap is from HSE06 made self-consistent with it."], "values": {"band_gap_eV": 2.26, "gap_type": "direct", "valence_top_at": "Γ", "conduction_bottom_at": "Γ", "least_direct_gap_eV": 2.26, "band_gap_with_spin_orbit_eV": 2.23, "least_direct_gap_with_spin_orbit_eV": 2.23}, "structure": {"cell": {"a": 9.155, "b": 10.287, "c": 6.724, "beta": 100.4}, "sites": [["Tl", "2a", 0, 0, 0], ["Sc", "2b", 0, 0.5718, 0.5], ["P", "4c", 0.2021, 0.9241, 0.5873], ["Se", "2b", 0, 0.06, 0.5], ["Se", "4c", 0.1479, 0.7545, 0.7569], ["Se", "4c", 0.1557, 0.5519, 0.2024], ["Se", "4c", 0.1981, 0.3898, 0.6784]], "relaxed_in": "r²SCAN+rVV10", "starting_structure": "a guess, made by putting other elements into another crystal's structure, and relaxing or resizing it with learned potentials"}, "ground_state": {"method": "r²SCAN+rVV10", "program": "dft", "energy_above_hull_meV_per_atom": 0, "band_gap_eV": 1.68, "band_gap_with_spin_orbit_eV": 1.67, "magnetic_order": "none"}, "run_times": {"this_property": ["HSE06 single point with band energies, 2 runs (11 atoms): 26 s (12 k-points, bands at 1 k-point) and 47 s (36 k-points, bands at 5 k-points) on 16 vCPUs (Intel Xeon).", "HSE06+SOC single point with band energies (11 atoms, 12 k-points, bands at 1 k-point): 2.2 min on 16 vCPUs (Intel Xeon).", "Together these used 55 vCPU-minutes."]}}